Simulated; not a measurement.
{"material": "F-43m AlP(110) on P4₂/mnm SnO₂(110)", "family": "junctions of semiconductors and insulators", "design": {"substrate": "SnO2", "film": "AlP", "fit": 1}, "method": "One abrupt interface between two stoichiometric slabs in vacuum, at 0 K, with the film strained to the substrate. Indices are on the axes of each space group's standard setting. Each crystal was relaxed beforehand in r²SCAN+rVV10 in VASP. The learned potential PET-MAD ranked its faces and endings, and with D3 chose the arrangement, and but for magnetic metals and some other magnets set the film's thinning and inner displacements and each slab's far face, which DFT holds as they are. r²SCAN+rVV10 in our DFT code (PAW, 480 eV, dipole correction) relaxed up to 6 Å on each side of the interface, and the same atoms of each slab alone, for up to three pairs of endings. The values are those of the pair with the highest work of separation less the cost of its two cuts, which is the potential's less what the bare slabs gain in DFT. Band edges are those of the unstrained bulk crystals in HSE06, plus any spin–orbit shift from r²SCAN in VASP, lined up by the atoms' potentials in each slab's middle, and followed to the interface along any field there.", "check_against_measurements": {"summary": "The valence offsets were compared with published measurements on 103 pairs, whatever face was measured, and the conduction offsets on 40, many of them derived from measured gaps. They were 0.91 and 0.93 eV off (root mean square). Half of the valence offsets were within 0.38 eV, but 19 missed by over 1 eV, and the worst by 3.9 eV. Sorted afterwards, those with a face that is said to be made neutral by a partly filled plane, or with a warning of a field, did no better than predicting no change, and those with a gap of over 6 eV were about 1.2 eV off. The work and the dipole are unchecked. About a fifth of the library was added after this comparison: most of its magnets, ordered alloys and semimetals, every crystal of over 24 atoms, and those with Pr, Nd or a noble gas.", "properties": {"valence offset": {"bar": "missed, with a mean error in a change of 0.92 eV, against a bar of 0.35 and 1.76 for predicting no change", "least_change_taken_as_resolved": "0.95 eV"}, "conduction offset": {"bar": "missed, with a mean error in a change of 0.70 eV, against a bar of 0.35 and 1.42 for predicting no change", "least_change_taken_as_resolved": "0.95 eV"}}}, "known_limit": "Our DFT code often warns that a k-mesh, which is shifted off Γ, lacks the crystal's symmetry. For 107 bulk crystals with that warning, the HSE06 gaps were within 0.1 eV of VASP's. Its effect on the slabs is untested.", "warnings": ["Nothing tests how far the two crystals would react in time, or whether this interface could be grown. Other faces, endings or oxygen contents can give very different values."], "substrate": {"formula": "SnO2", "space_group": "P4_2/mnm", "lattice_lengths_A": [4.752, 4.752, 3.205], "face": "(110)", "cells_in_the_ending": 1, "outer_planes_before_relaxing": "O, Sn₂O₂ at 1.3 Å, O at 2.6 Å", "on_the_relaxed_bare_face": "each element's outermost atom lies at a depth of 0.0 Å for O and 1.2 Å for Sn", "hse06_gap_eV": 2.85, "r2scan_rvv10_gap_without_spin_orbit_coupling_eV": 1.75, "spin_orbit_coupling_included": true, "bare_ionisation_energy_eV": 9.12, "bare_electron_affinity_eV": 6.27}, "film": {"formula": "AlP", "space_group": "F-43m", "lattice_lengths_A": [5.464, 5.464, 5.464], "face": "(110)", "cells_in_the_ending": 1, "outer_planes_before_relaxing": "AlP, AlP at 1.9 Å", "on_the_relaxed_bare_face": "each element's outermost atom lies at a depth of 0.0 Å for P and 0.6 Å for Al", "note": "The lattice lengths are the unstrained crystal's, and the bare levels the strained film's.", "hse06_gap_eV": 2.27, "r2scan_rvv10_gap_without_spin_orbit_coupling_eV": 1.86, "spin_orbit_coupling_included": false, "bare_ionisation_energy_eV": 6.33, "bare_electron_affinity_eV": 4.07}, "fit": "3 cells of AlP(110) on 3 of SnO₂(110), with [1-1-2] along [1-10], in 64.6 Å² and 168 atoms; the film is strained by +1.6% and +0.4% in the plane and −0.4% along its normal", "values": {"valence_offset_eV": 1.91, "conduction_offset_eV": 1.32, "work_of_separation_J_per_m2": 1.81, "shortest_distance_across_A": 1.68, "interface_dipole_eV": -0.88, "alignment": "staggered (type II), with the lower conduction edge in SnO₂ and the higher valence edge in AlP"}, "standard_errors": {}, "definitions": {"valence_offset_eV": "The film's valence edge less the substrate's.", "conduction_offset_eV": "The film's conduction edge less the substrate's.", "work_of_separation_J_per_m2": "The energy to part the interface into two relaxed slabs, with the film still strained.", "shortest_distance_across_A": "The shortest distance between an atom of the substrate and one of the film.", "interface_dipole_eV": "How far joining raises the film's levels against the substrate's, from where a common vacuum level puts them."}, "search": ["the learned potential PET-MAD, with D3's dispersion, relaxed 32 placings, and has a work of separation of 1.71 J/m² for this one", "SnO₂ ends, before relaxing and in one cell of its face, in O, Sn₂O₂ at 1.3 Å, O at 2.6 Å", "AlP ends, before relaxing and in one cell of its face, in AlP, AlP at 1.9 Å"], "other_endings": [], "bonding": "shortest distance across 1.68 Å (P–O, the film's atom first); contacts within 1.17 times their covalent radii and 0.7 Å of both atoms' shortest: P–O 1.5 per nm² at 1.68 Å, Al–O 3.1 per nm² at 1.75–1.82 Å, P–Sn 1.5 per nm² at 2.66 Å, Al–Sn 1.5 per nm² at 2.69 Å", "structure": {"cell_A": [[0.0, 6.72, 0.0], [-9.614, 0.0, 0.0], [0.0, 0.0, 51.84]], "symbols": "O Sn Sn O O O O Sn Sn O O O O Sn Sn O O O O Sn Sn O O O O Sn Sn O O O O Sn Sn O O O O Sn Sn O O O O Sn Sn O O O O Sn Sn O O O O Sn Sn O O O O Sn Sn O O O O Sn Sn O O O O Sn Sn O O O O Sn Sn O O O O Sn Sn O O O O Sn Sn O O O O Sn Sn O O O O Sn Sn O O O Al P Al P Al P Al P Al P Al P Al P Al P Al P Al P Al P Al P Al P Al P Al P Al P Al P Al P Al P Al P Al P Al P Al P Al P Al P Al P Al P Al P Al P Al P", "substrate_atoms": 108, "positions_from_the_learned_potential_A": [[-6.41, 0.0, 6.79], [-6.41, 3.36, 8.23], [-4.81, 6.72, 7.96], [-4.81, 2.11, 7.96], [-4.81, 4.6, 7.96], [-6.41, 6.72, 9.4], [-6.41, 3.36, 10.22], [-6.41, 6.72, 11.45], [-4.81, 3.36, 11.54], [-4.81, 5.4, 11.5], [-4.81, 1.31, 11.5], [-6.41, 3.36, 12.8], [-6.41, 0.0, 13.54], [-6.41, 3.36, 14.85], [-4.81, 0.0, 14.85], [-4.81, 2.05, 14.85], [-4.81, 4.67, 14.85], [-6.41, 0.0, 16.16], [-6.41, 3.36, 16.9], [-6.41, 0.0, 18.21], [-4.81, 3.36, 18.21], [-4.81, 5.41, 18.21], [-4.81, 1.31, 18.21], [-6.41, 3.36, 19.52], [-6.41, 0.0, 20.26], [-6.4, 3.35, 21.52], [-4.8, 0.0, 21.56], [-4.8, 2.06, 21.57], [-4.81, 4.67, 21.56], [-6.39, 0.02, 22.88], [-6.37, 3.35, 23.55], [-6.39, 0.1, 24.94], [-4.82, 3.39, 24.87], [-4.84, 5.44, 24.98], [-4.75, 1.32, 24.86], [-6.46, 3.66, 26.1], [-3.21, 0.0, 6.79], [-3.21, 3.36, 8.23], [-1.6, 6.72, 7.96], [-1.6, 2.11, 7.96], [-1.6, 4.6, 7.96], [-3.2, 6.72, 9.4], [-3.21, 3.36, 10.22], [-3.2, 6.72, 11.45], [-1.6, 3.36, 11.54], [-1.6, 5.4, 11.5], [-1.6, 1.31, 11.5], [-3.2, 3.36, 12.8], [-3.2, 0.0, 13.54], [-3.2, 3.36, 14.85], [-1.6, 0.0, 14.85], [-1.6, 2.05, 14.85], [-1.6, 4.67, 14.85], [-3.2, 0.0, 16.16], [-3.2, 3.36, 16.9], [-3.2, 0.0, 18.21], [-1.6, 3.36, 18.21], [-1.6, 5.41, 18.21], [-1.6, 1.31, 18.21], [-3.2, 3.36, 19.52], [-3.2, 0.0, 20.26], [-3.21, 3.37, 21.54], [-1.6, 6.72, 21.58], [-1.62, 2.06, 21.6], [-1.6, 4.66, 21.57], [-3.21, 6.68, 22.88], [-3.24, 3.42, 23.62], [-3.19, 6.63, 24.93], [-1.67, 3.31, 24.9], [-1.61, 5.31, 24.88], [-1.66, 1.3, 24.88], [-3.32, 3.1, 26.32], [-0.0, 0.0, 6.79], [-0.0, 3.36, 8.23], [-8.01, 6.72, 7.96], [-8.01, 2.11, 7.96], [-8.01, 4.6, 7.96], [-9.61, 6.72, 9.4], [-0.0, 3.36, 10.22], [-0.0, 6.72, 11.45], [-8.01, 3.36, 11.54], [-8.01, 5.4, 11.5], [-8.01, 1.31, 11.5], [0.0, 3.36, 12.8], [0.0, 0.0, 13.54], [0.0, 3.36, 14.85], [-8.01, 0.0, 14.85], [-8.01, 2.05, 14.85], [-8.01, 4.67, 14.85], [0.0, 0.0, 16.16], [0.0, 3.36, 16.9], [0.0, 0.0, 18.21], [-8.01, 3.36, 18.21], [-8.01, 5.41, 18.21], [-8.01, 1.31, 18.21], [0.0, 3.36, 19.52], [0.0, 0.0, 20.26], [-0.01, 3.35, 21.54], [-8.02, 6.72, 21.58], [-8.02, 2.06, 21.59], [-8.02, 4.66, 21.62], [-0.0, 0.01, 22.93], [-0.05, 3.35, 23.62], [-9.59, 0.04, 25.01], [-8.0, 3.44, 24.73], [-7.95, 5.47, 24.87], [-7.98, 1.4, 24.88], [-9.58, 3.3, 26.23], [-0.69, 2.42, 44.46], [-9.33, 0.41, 45.05], [-0.45, 6.11, 43.05], [-9.25, 3.88, 42.96], [-0.45, 2.74, 41.03], [-9.26, 0.5, 41.06], [-0.45, 6.11, 39.13], [-9.25, 3.88, 39.13], [-0.45, 2.75, 37.2], [-9.25, 0.52, 37.2], [-0.45, 6.11, 35.28], [-9.25, 3.88, 35.28], [-0.45, 2.75, 33.35], [-9.25, 0.52, 33.35], [-0.48, 6.11, 31.44], [-9.23, 3.89, 31.43], [-0.51, 2.73, 29.56], [-9.22, 0.54, 29.57], [-0.45, 6.25, 27.62], [-9.23, 3.97, 27.73], [-3.89, 4.66, 44.46], [-2.92, 2.65, 45.05], [-3.65, 1.63, 43.05], [-2.84, 6.12, 42.96], [-3.66, 4.98, 41.03], [-2.85, 2.74, 41.06], [-3.65, 1.63, 39.13], [-2.84, 6.12, 39.13], [-3.65, 4.99, 37.2], [-2.84, 2.76, 37.2], [-3.65, 1.63, 35.28], [-2.84, 6.12, 35.28], [-3.65, 4.99, 33.35], [-2.84, 2.76, 33.35], [-3.66, 1.68, 31.42], [-2.86, 6.16, 31.41], [-3.66, 5.14, 29.4], [-2.86, 2.91, 29.57], [-3.71, 1.91, 27.64], [-2.82, 6.45, 27.55], [-7.1, 0.18, 44.46], [-6.12, 4.89, 45.05], [-6.86, 3.87, 43.05], [-6.04, 1.64, 42.96], [-6.86, 0.5, 41.03], [-6.06, 4.98, 41.06], [-6.86, 3.87, 39.13], [-6.04, 1.64, 39.13], [-6.86, 0.51, 37.2], [-6.04, 5.0, 37.2], [-6.86, 3.87, 35.28], [-6.04, 1.64, 35.28], [-6.86, 0.51, 33.35], [-6.04, 5.0, 33.35], [-6.84, 3.81, 31.46], [-6.04, 1.58, 31.44], [-6.85, 0.34, 29.57], [-6.03, 4.84, 29.51], [-6.87, 3.43, 27.8], [-6.03, 1.25, 27.65]], "relaxed_positions_A": [[-6.41, 0.0, 6.79], [-6.41, 3.36, 8.23], [-4.81, 6.72, 7.96], [-4.81, 2.11, 7.96], [-4.81, 4.6, 7.96], [-6.41, 6.72, 9.4], [-6.41, 3.36, 10.22], [-6.41, 6.72, 11.45], [-4.81, 3.36, 11.54], [-4.81, 5.4, 11.5], [-4.81, 1.31, 11.5], [-6.41, 3.36, 12.8], [-6.41, 0.0, 13.54], [-6.41, 3.36, 14.85], [-4.81, 0.0, 14.85], [-4.81, 2.05, 14.85], [-4.81, 4.67, 14.85], [-6.41, 0.0, 16.16], [-6.41, 3.36, 16.9], [-6.41, 0.0, 18.21], [-4.81, 3.36, 18.21], [-4.81, 5.41, 18.21], [-4.81, 1.31, 18.21], [-6.41, 3.36, 19.52], [-6.41, 0.0, 20.26], [-6.4, 3.36, 21.52], [-4.81, 0.0, 21.57], [-4.8, 2.06, 21.55], [-4.81, 4.67, 21.54], [-6.39, 0.02, 22.89], [-6.36, 3.36, 23.55], [-6.39, 0.11, 24.97], [-4.82, 3.39, 24.88], [-4.84, 5.43, 24.97], [-4.75, 1.33, 24.84], [-6.47, 3.65, 26.11], [-3.21, 0.0, 6.79], [-3.21, 3.36, 8.23], [-1.6, 6.72, 7.96], [-1.6, 2.11, 7.96], [-1.6, 4.6, 7.96], [-3.2, 6.72, 9.4], [-3.21, 3.36, 10.22], [-3.2, 6.72, 11.45], [-1.6, 3.36, 11.54], [-1.6, 5.4, 11.5], [-1.6, 1.31, 11.5], [-3.2, 3.36, 12.8], [-3.2, 0.0, 13.54], [-3.2, 3.36, 14.85], [-1.6, 0.0, 14.85], [-1.6, 2.05, 14.85], [-1.6, 4.67, 14.85], [-3.2, 0.0, 16.16], [-3.2, 3.36, 16.9], [-3.2, 0.0, 18.21], [-1.6, 3.36, 18.21], [-1.6, 5.41, 18.21], [-1.6, 1.31, 18.21], [-3.2, 3.36, 19.52], [-3.2, 0.0, 20.26], [-3.21, 3.37, 21.55], [-1.59, 6.72, 21.59], [-1.62, 2.06, 21.58], [-1.6, 4.66, 21.55], [-3.21, 6.68, 22.88], [-3.25, 3.42, 23.61], [-3.18, 6.63, 24.93], [-1.67, 3.31, 24.9], [-1.61, 5.31, 24.85], [-1.67, 1.31, 24.85], [-3.31, 3.1, 26.32], [-0.0, 0.0, 6.79], [-0.0, 3.36, 8.23], [-8.01, 6.72, 7.96], [-8.01, 2.11, 7.96], [-8.01, 4.6, 7.96], [-9.61, 6.72, 9.4], [-0.0, 3.36, 10.22], [-0.0, 6.72, 11.45], [-8.01, 3.36, 11.54], [-8.01, 5.4, 11.5], [-8.01, 1.31, 11.5], [0.0, 3.36, 12.8], [0.0, 0.0, 13.54], [0.0, 3.36, 14.85], [-8.01, 0.0, 14.85], [-8.01, 2.05, 14.85], [-8.01, 4.67, 14.85], [0.0, 0.0, 16.16], [0.0, 3.36, 16.9], [0.0, 0.0, 18.21], [-8.01, 3.36, 18.21], [-8.01, 5.41, 18.21], [-8.01, 1.31, 18.21], [0.0, 3.36, 19.52], [0.0, 0.0, 20.26], [-0.01, 3.36, 21.55], [-8.01, 6.72, 21.61], [-8.02, 2.06, 21.57], [-8.02, 4.66, 21.6], [-0.0, 0.01, 22.93], [-0.05, 3.35, 23.61], [-9.58, 0.05, 25.05], [-8.0, 3.44, 24.73], [-7.94, 5.47, 24.86], [-7.97, 1.42, 24.86], [-9.59, 3.29, 26.22], [-0.7, 2.39, 44.48], [-9.34, 0.38, 45.07], [-0.46, 6.08, 43.07], [-9.26, 3.85, 42.99], [-0.46, 2.71, 41.05], [-9.27, 0.47, 41.09], [-0.46, 6.08, 39.15], [-9.26, 3.85, 39.15], [-0.46, 2.72, 37.23], [-9.26, 0.49, 37.23], [-0.46, 6.08, 35.3], [-9.26, 3.85, 35.3], [-0.46, 2.72, 33.38], [-9.26, 0.49, 33.38], [-0.48, 6.09, 31.46], [-9.24, 3.86, 31.45], [-0.51, 2.71, 29.57], [-9.23, 0.51, 29.58], [-0.45, 6.22, 27.63], [-9.23, 3.94, 27.73], [-3.9, 4.63, 44.48], [-2.93, 2.62, 45.07], [-3.66, 1.6, 43.07], [-2.85, 6.09, 42.99], [-3.67, 4.95, 41.05], [-2.86, 2.71, 41.09], [-3.66, 1.6, 39.15], [-2.85, 6.09, 39.15], [-3.66, 4.96, 37.23], [-2.85, 2.73, 37.23], [-3.66, 1.6, 35.3], [-2.85, 6.09, 35.3], [-3.66, 4.96, 33.38], [-2.85, 2.73, 33.38], [-3.67, 1.64, 31.45], [-2.86, 6.13, 31.43], [-3.66, 5.12, 29.42], [-2.87, 2.88, 29.58], [-3.69, 1.9, 27.63], [-2.82, 6.42, 27.56], [-7.11, 0.15, 44.48], [-6.13, 4.86, 45.07], [-6.87, 3.84, 43.07], [-6.05, 1.61, 42.99], [-6.87, 0.47, 41.05], [-6.07, 4.95, 41.09], [-6.87, 3.84, 39.15], [-6.05, 1.61, 39.15], [-6.87, 0.48, 37.23], [-6.05, 4.97, 37.23], [-6.87, 3.84, 35.3], [-6.05, 1.61, 35.3], [-6.87, 0.48, 33.38], [-6.05, 4.97, 33.38], [-6.85, 3.78, 31.48], [-6.05, 1.55, 31.45], [-6.85, 0.31, 29.58], [-6.03, 4.81, 29.52], [-6.86, 3.4, 27.8], [-6.01, 1.2, 27.63]], "largest_force_eV_per_A": 0.055}, "run_times": ["structure search with the learned potential PET-MAD and D3 (168 atoms): 295 s on 16 vCPUs (Intel Xeon).", "r²SCAN+rVV10 potentials and edges of a bulk crystal in our DFT code, 2 runs (2 to 6 atoms): 6 to 12 s each on 16 vCPUs (AMD EPYC, Intel Xeon).", "HSE06 band edges of a bulk crystal in our DFT code, 2 runs (2 to 6 atoms): 4 to 5 s each on 16 vCPUs (AMD EPYC).", "r²SCAN+rVV10 relaxation of a slab in our DFT code, 3 runs (60 to 168 atoms): 26 to 588 s each on 16 vCPUs (AMD EPYC, Intel Xeon).", "r²SCAN+rVV10 single point of a slab in our DFT code, 3 runs (60 to 168 atoms): 15 to 293 s each on 16 vCPUs (AMD EPYC, Intel Xeon)."]}